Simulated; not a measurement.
{"series": "Wet etching by OH⁻, with 4 further water molecules: Si(SiH₃)–SiH₃, with OH or F on the centre", "what_changes": "the number of F groups on the centre", "about": "These values are gathered from the members' own records, and the series may have further members that aren't given here. A pair of members is compared in the methods that have both. The methods disagree on it if two put it in opposite orders, each by more than any stated margin, and it's otherwise too close to tell if one is within that margin. Signs are counted likewise. A percentage is null where the mean size is within the margin. Agreement between methods doesn't show that they're right.", "quantities": [{"quantity": "the free-energy barrier at 25 °C, in kJ/mol, as the largest rise from the separate reactants, their complex or an intermediate", "methods_and_checks": ["Each cluster is a free molecule, whose name gives the bond that breaks after a dash, or as atoms 1 and 2 of its SMILES, and one step's rate isn't a film's etch rate. The functionals' values are def2-TZVPD single points by PySCF 2.15.1, in SMD water unless another continuum is named, on B3LYP-D4's structures, which a learned potential proposed, and with B3LYP-D4's vibrations. Any CCSD(T) is Psi4 1.11's DLPNO, with MP2's correction to the basis limit and ωB97M-V's solvation. The separate reactants are the cluster alone, and the etchant with its waters, each at 1 mol/L but for water, which is pure. Every method's barrier is along the path whose top is the lowest found by ωB97M-V, though it may start from a minimum beside that path, and every method's highest free energy is on that same path, which needn't be the lowest by the other methods. These calculations missed their check against measurements. ωB97M-V's barriers are 13 kJ/mol (17%) off on average for molecules in water, and order 49 of 53 clearly different pairs rightly, but its differences are about as far off as the measured ones are large. Against films' etch rates it's 27 kJ/mol (30%) off for Si, Ge and their compounds, and 44 (54%) too low for metals' oxides. It orders only 24 of 35 clear pairs of films rightly, and wrongly makes nitride faster than silica in dilute HF, and Ge slower than Si in H₂O₂.", "Water's own path also runs in such a bath, so a barrier above water's doesn't mean that this etchant slows the step."], "members": [{"member": "Si(SiH₃)(OH)₂–SiH₃", "note": "Associative.", "ωB97M-V": 53.0, "PBE0-D3(BJ)": 62.0, "r²SCAN-D4": 59.1, "LC-ωPBE-D3(BJ)": 58.1, "CCSD(T)": 60.7, "ωB97M-V in C-PCM": 50.1}, {"member": "Si(SiH₃)F₂–SiH₃", "note": "Associative.", "ωB97M-V": 42.3, "PBE0-D3(BJ)": 42.1, "r²SCAN-D4": 45.0, "LC-ωPBE-D3(BJ)": 58.9, "CCSD(T)": 40.0, "ωB97M-V in C-PCM": 42.2}], "agreement": {"margin": 4.0, "all methods": {"on_each_member's_sign": {"agree": 2, "disagree": 0}, "on_each_pair's_order": {"agree": 0, "disagree": 0, "too_close_to_tell": 1}}, "PBE0-D3(BJ) against ωB97M-V": {"on_each_member's_sign": {"agree": 2, "disagree": 0}, "on_each_pair's_order": {"agree": 1, "disagree": 0}, "mean_difference": 4.4, "mean_absolute_difference_as_percent_of_the_mean_size": 9.7, "mean_absolute_difference_in_changes_between_members_as_percent_of_their_mean_size": 86.0}, "r²SCAN-D4 against ωB97M-V": {"on_each_member's_sign": {"agree": 2, "disagree": 0}, "on_each_pair's_order": {"agree": 1, "disagree": 0}, "mean_difference": 4.4, "mean_absolute_difference_as_percent_of_the_mean_size": 9.2, "mean_absolute_difference_in_changes_between_members_as_percent_of_their_mean_size": 31.8}, "LC-ωPBE-D3(BJ) against ωB97M-V": {"on_each_member's_sign": {"agree": 2, "disagree": 0}, "on_each_pair's_order": {"agree": 0, "disagree": 0, "too_close_to_tell": 1}, "mean_difference": 10.9, "mean_absolute_difference_as_percent_of_the_mean_size": 22.8, "mean_absolute_difference_in_changes_between_members_as_percent_of_their_mean_size": 107.5}, "CCSD(T) against ωB97M-V": {"on_each_member's_sign": {"agree": 2, "disagree": 0}, "on_each_pair's_order": {"agree": 1, "disagree": 0}, "mean_difference": 2.7, "mean_absolute_difference_as_percent_of_the_mean_size": 10.5, "mean_absolute_difference_in_changes_between_members_as_percent_of_their_mean_size": 93.5}, "ωB97M-V in C-PCM against ωB97M-V": {"on_each_member's_sign": {"agree": 2, "disagree": 0}, "on_each_pair's_order": {"agree": 1, "disagree": 0}, "mean_difference": -1.5, "mean_absolute_difference_as_percent_of_the_mean_size": 3.1, "mean_absolute_difference_in_changes_between_members_as_percent_of_their_mean_size": 26.2}}}, {"quantity": "the path's highest free energy above the separate reactants at 25 °C, in kJ/mol", "methods_and_checks": ["Each cluster is a free molecule, whose name gives the bond that breaks after a dash, or as atoms 1 and 2 of its SMILES, and one step's rate isn't a film's etch rate. The functionals' values are def2-TZVPD single points by PySCF 2.15.1, in SMD water unless another continuum is named, on B3LYP-D4's structures, which a learned potential proposed, and with B3LYP-D4's vibrations. Any CCSD(T) is Psi4 1.11's DLPNO, with MP2's correction to the basis limit and ωB97M-V's solvation. The separate reactants are the cluster alone, and the etchant with its waters, each at 1 mol/L but for water, which is pure. Every method's barrier is along the path whose top is the lowest found by ωB97M-V, though it may start from a minimum beside that path, and every method's highest free energy is on that same path, which needn't be the lowest by the other methods. These calculations missed their check against measurements. ωB97M-V's barriers are 13 kJ/mol (17%) off on average for molecules in water, and order 49 of 53 clearly different pairs rightly, but its differences are about as far off as the measured ones are large. Against films' etch rates it's 27 kJ/mol (30%) off for Si, Ge and their compounds, and 44 (54%) too low for metals' oxides. It orders only 24 of 35 clear pairs of films rightly, and wrongly makes nitride faster than silica in dilute HF, and Ge slower than Si in H₂O₂.", "Water's own path also runs in such a bath, so a barrier above water's doesn't mean that this etchant slows the step."], "members": [{"member": "Si(SiH₃)(OH)₂–SiH₃", "ωB97M-V": 38.2, "PBE0-D3(BJ)": 41.3, "r²SCAN-D4": 36.8, "LC-ωPBE-D3(BJ)": 46.9, "CCSD(T)": 47.0, "ωB97M-V in C-PCM": 28.8}, {"member": "Si(SiH₃)F₂–SiH₃", "ωB97M-V": 29.2, "PBE0-D3(BJ)": 31.7, "r²SCAN-D4": 26.3, "LC-ωPBE-D3(BJ)": 30.8, "CCSD(T)": 40.0, "ωB97M-V in C-PCM": 26.2}], "agreement": {"margin": 4.0, "all methods": {"on_each_member's_sign": {"agree": 2, "disagree": 0}, "on_each_pair's_order": {"agree": 0, "disagree": 0, "too_close_to_tell": 1}}, "PBE0-D3(BJ) against ωB97M-V": {"on_each_member's_sign": {"agree": 2, "disagree": 0}, "on_each_pair's_order": {"agree": 1, "disagree": 0}, "mean_difference": 2.8, "mean_absolute_difference_as_percent_of_the_mean_size": 8.3, "mean_absolute_difference_in_changes_between_members_as_percent_of_their_mean_size": 6.7}, "r²SCAN-D4 against ωB97M-V": {"on_each_member's_sign": {"agree": 2, "disagree": 0}, "on_each_pair's_order": {"agree": 1, "disagree": 0}, "mean_difference": -2.15, "mean_absolute_difference_as_percent_of_the_mean_size": 6.4, "mean_absolute_difference_in_changes_between_members_as_percent_of_their_mean_size": 16.7}, "LC-ωPBE-D3(BJ) against ωB97M-V": {"on_each_member's_sign": {"agree": 2, "disagree": 0}, "on_each_pair's_order": {"agree": 1, "disagree": 0}, "mean_difference": 5.15, "mean_absolute_difference_as_percent_of_the_mean_size": 15.3, "mean_absolute_difference_in_changes_between_members_as_percent_of_their_mean_size": 78.9}, "CCSD(T) against ωB97M-V": {"on_each_member's_sign": {"agree": 2, "disagree": 0}, "on_each_pair's_order": {"agree": 1, "disagree": 0}, "mean_difference": 9.8, "mean_absolute_difference_as_percent_of_the_mean_size": 29.1, "mean_absolute_difference_in_changes_between_members_as_percent_of_their_mean_size": 22.2}, "ωB97M-V in C-PCM against ωB97M-V": {"on_each_member's_sign": {"agree": 2, "disagree": 0}, "on_each_pair's_order": {"agree": 0, "disagree": 0, "too_close_to_tell": 1}, "mean_difference": -6.2, "mean_absolute_difference_as_percent_of_the_mean_size": 18.4, "mean_absolute_difference_in_changes_between_members_as_percent_of_their_mean_size": 71.1}}}]}